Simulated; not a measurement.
{"property": "local vibrational modes of a defect", "host": "α-Al₂O₃", "formula": "Al2O3", "defect": "Hf on a site of Al paired with an interstitial H", "symbol": "Hf_Al–H_i", "charge": "0", "space_group_of_the_host": "R-3c", "series": ["Local modes of an interstitial H paired with another defect, in α-Al₂O₃", "Local modes of Hf_Al–H_i in α-Al₂O₃, by charge", "Local modes of Hf_Al–H_i(0) across hosts"], "method": "Every value is calculated by DFT, and not measured, in the plane-wave PAW program VASP 6.6.1, and is in the meta-GGA r²SCAN unless it's under another method's name. The cell has 80 sites, on the lattice of r²SCAN in our DFT code, with one mean-value k-point, a cutoff of 500 eV and the PAW files Al, H_GW, Hf_sv_GW and O_GW_new. Each run began with a rough one in PBEsol. The form and spin that it starts from were the lowest at this charge in HSE06, in a search of many sites, shapes and spins in our DFT code, on an earlier build, in which this charge is stable for some Fermi levels. That leaves out states whose carrier spreads into the host's bands. Such a search misses a lower form in about 4% of cases. r²SCAN relaxed that start, and moved the light atom (H#1) by ±0.02 Å along three axes. The other force constants began as the perfect supercell's in r²SCAN, with guessed springs for new bonds. Those that a local mode needs were then calculated, by further moves along it, until at least 95% of it lay along calculated moves. That analysis is by our own code. To compare methods, the screened hybrid HSE06 and the GGAs PBEsol and RPBE were each set to relax the defect in that cell, and to move it there along the highest of those modes, up to three (only the highest of a degenerate set), allowing for a small change in their shape. All keep that one lattice. Each method's own would change its values. There is no dispersion term, spin–orbit coupling, temperature or zero-point expansion of the lattice.", "lab_check": "For modes of H, r²SCAN passed a check against 43 measured lines, mostly stretches, in Si, Ge, III–V and II–VI compounds and oxides. Taking the anharmonic fundamental where one is given, it was 3.3% off on average and 12% at worst, and its changes between defects in one host were 15% off, with the right sign in all 61 that were over 3%. Ten of those stretches have only a harmonic value, which was 5% too high on average. With the same anharmonic shifts, HSE06 was about 4% off (mostly too high), PBEsol 6% (mostly too low) and RPBE 3%. Over both H and heavier atoms, 45 isotope shifts were 4.6% off. Most of the measured lines were read in abstracts, reviews and tables, and no mode in a gap of the host's bands was among them.", "known_error": "In 95 defects in oxides, nitrides and other crystals with wide gaps, a cell of about twice this size changed local modes by 0.5% on average and 2.6% at most, but for one that relaxed otherwise. A 2×2×2 k-mesh changed those of about 120 defects by 0.2% on average and 3% at most. Harder PAW files at 950 eV changed 115 defects' modes by 0.5% on average and 7% at most. Moving every atom changed three defects' by at most 0.2%. A mode near a band's edge can count as local in one cell and not in another, and one can be missed if it's weakly localised, above all in a gap, or if it lies mostly on a displaced neighbour. Under 1,000 cm⁻¹ HSE06's values, which come from its forces, are now and then rough. ", "definitions": "A local mode here lies outside the perfect crystal's phonon bands (over 1% above their top, or in a gap and 2.5% clear of them), and has at least 30% of its kinetic energy on the light atoms and their neighbours. The defect's other atoms may have modes of their own, which are given apart, and only where they were calculated and lie over 2% above the bands. The point group is that of the atoms within about 3 Å of the defect, to 0.05 Å. Modes that it makes degenerate are given as one, at their mean, since the cell's shape and its k-points can split them, and can lower the point group too. Wavenumbers are harmonic unless they're called anharmonic, and are for each element's commonest isotope. Whether a mode shows in infrared absorption or Raman scattering isn't calculated. A light atom's force constants and own wavenumbers are with every other atom held, along its three principal axes, and aren't lines of a spectrum. Its quartiles are those of the wavenumbers among which its kinetic energy along that axis is shared once all atoms move. Inside the host's bands these are rough, since they rest mostly on the perfect crystal's force constants, and are no sharp lines. A small v is a vacancy.", "structure_in_r²SCAN": {"shape": "One H lies between the sites, with 1 Hf at 1.72 Å, 1 Al at 1.77 Å and 3 O at 2.09 Å. One Hf lies on a 6-fold site of Al, with 1 H at 1.72 Å and 6 O at 2.01 to 2.17 Å. Those two atoms are 1.72 Å apart.", "point_group": "C3", "atoms_Å": {"H#1": "0.000 0.000 0.000", "Hf#2": "-0.003 -0.004 1.725", "Al#3": "-0.002 -0.003 -1.768", "O#4": "-0.793 1.573 -1.123", "O#5": "1.758 -0.109 -1.122", "O#6": "-0.972 -1.475 -1.121"}, "largest_force_left_eV/Å": 0.009}, "electrons_in_r²SCAN": {"net_spin_μB": 0, "least_gap_within_one_spin_at_the_k_point_eV": 4.7, "energies_of_other_net_spins_above_it_unrelaxed_eV": {"2 μB": 4.72}}, "top_of_the_host's_phonon_bands_in_r²SCAN": "877 cm⁻¹, from the force constants of a perfect cell of 190 sites. Those lack the long-range field of the longest longitudinal optical waves, which may lie higher, or in a gap. Without that field a gap among the optical bands can also close, and a mode in it then isn't listed.", "local_modes": [{"r²SCAN_wavenumber_cm⁻¹": 2347, "degeneracy": 1, "lies": "168% above the host's phonon bands", "motion": "It mainly stretches Hf#2–H#1.", "shares_of_its_kinetic_energy": {"H#1": 0.99}, "moves_for_a_longest_of_1": {"H#1": "0.00 0.00 -1.00"}, "changes_of_bonds_with_those_moves": {"H#1–Hf#2": 1.0, "H#1–Al#3": -1.0, "H#1–O#4": -0.55, "H#1–O#5": -0.55, "H#1–O#6": -0.54}, "direction_of_H#1's_move": "0° from the c axis", "isotopes_in_r²SCAN": [{"change": "D in place of H at H#1", "wavenumber_cm⁻¹": 1669, "shift_cm⁻¹": -677.8, "ratio_of_H's_to_D's": 1.406}], "by_method_cm⁻¹": {"r²SCAN": 2347, "HSE06": 2341, "PBEsol": 2303, "RPBE": 2330}, "methods'_range_as_%_of_their_mean": 1.9}, {"r²SCAN_wavenumber_cm⁻¹": 1241, "degeneracy": 2, "split_in_this_cell_into_cm⁻¹": [1242, 1240], "lies": "42% above the host's phonon bands", "shares_of_its_kinetic_energy": {"H#1": 0.93}, "isotopes_in_r²SCAN": [{"change": "D in place of H at H#1", "wavenumber_cm⁻¹": 913, "shift_cm⁻¹": -327.7, "ratio_of_H's_to_D's": 1.359}], "by_method_cm⁻¹": {"r²SCAN": 1242, "HSE06": 1217, "PBEsol": 1166, "RPBE": 1193}, "methods'_range_as_%_of_their_mean": 6.3}], "light_atoms_in_r²SCAN": [{"atom": "H#1", "neighbours_Å": {"Hf#2": 1.725, "Al#3": 1.768, "O#4": 2.089, "O#5": 2.089, "O#6": 2.092}, "principal_axes": [{"axis": "0.00 0.00 1.00", "force_constant_eV/Å²": 20.2, "own_wavenumber_cm⁻¹": 2335, "quartiles_cm⁻¹": [2350, 2350, 2350]}, {"axis": "0.72 0.69 0.00", "force_constant_eV/Å²": 5.4, "own_wavenumber_cm⁻¹": 1207, "quartiles_cm⁻¹": [1240, 1240, 1240]}, {"axis": "-0.69 0.72 0.00", "force_constant_eV/Å²": 5.38, "own_wavenumber_cm⁻¹": 1204, "quartiles_cm⁻¹": [1240, 1240, 1240]}], "harmonic_zero_point_energy_saved_by_D_meV": 85}], "bonds_by_method_Å": {"H#1–Hf#2": {"r²SCAN": 1.725, "HSE06": 1.723, "PBEsol": 1.736, "RPBE": 1.732}}, "host_crystal": {"primitive_cell_Å": ["-4.7596 0.0000 0.0000", "2.3798 -4.1219 0.0000", "-2.3798 1.3740 4.3321"], "supercell_matrices": {"80 sites": [[-2, -2, 0], [-2, 0, 0], [0, 0, -2]]}}, "run_times": ["r²SCAN relaxation, force constants and local modes, in VASP, in the small cell (81 atoms): 1,089 s on 16 vCPUs (AMD EPYC).", "HSE06 relaxation and displacements, in VASP, in the small cell (81 atoms): 1,325 s on 16 vCPUs (AMD EPYC).", "PBEsol relaxation and displacements, in VASP, in the small cell (81 atoms): 297 s on 16 vCPUs (AMD EPYC).", "RPBE relaxation and displacements, in VASP, in the small cell (81 atoms): 251 s on 16 vCPUs (AMD EPYC).", "r²SCAN single point at another spin, in VASP, in the small cell (81 atoms): 175 s on 16 vCPUs (AMD EPYC)."]}